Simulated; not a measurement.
{"series": "N replaced by 2 O (1/8 for each (1×1) cell), on bare (100) faces of the class: metallic nitride", "what_changes": "the material, and with it the slab's cell and thickness", "about": "These values are gathered from the members' own records, and the series may have further members that aren't given here. A pair of members is compared in the methods that have both. The methods disagree on it if two put it in opposite orders, each by more than any stated margin, and it's otherwise too close to tell if one is within that margin. Signs are counted likewise. A percentage is null where the mean size is within the margin. Agreement between methods doesn't show that they're right.", "quantities": [{"quantity": "the mean energy of N(surface) + 2 H₂O(g) → 2 O(surface) + NH₃(g) + 1/2 H₂(g), in eV"}, {"quantity": "the change of the work function, in eV", "methods_and_checks": [{"for": ["bare HfN(100), at 1.2 per nm²", "bare ZrN(100), at 1.2 per nm²"], "about": "r²SCAN+rVV10, on the lowest structures that a search on learned potentials and DFT's relaxations found. A mean or a change counts from the starting surface. RPBE and rev-vdW-DF2 are single points on the r²SCAN+rVV10 structures and lattice, and of those only rev-vdW-DF2 has dispersion. The cell keeps the untreated lattice, so a modified layer can be strained. Energies have no zero-point, thermal or spin–orbit terms, and none is a barrier. These values haven't been checked against measurements."}, {"for": ["bare NbN(100), at 1.3 per nm²", "bare TiN(100), at 1.4 per nm²", "bare VN(100), at 1.5 per nm²"], "about": "r²SCAN+rVV10, on the lowest structures that a search on learned potentials and DFT's relaxations found. A mean or a change counts from the starting surface. RPBE and rev-vdW-DF2 are single points on the r²SCAN+rVV10 structures and lattice, and of those only rev-vdW-DF2 has dispersion. The cell keeps the untreated lattice, so a modified layer can be strained. Energies have no zero-point, thermal or spin–orbit terms, and none is a barrier. These values haven't been checked against measurements. A rebuilt layer's shift of levels depends on the structure that its search ended in, which all the methods share. In 76 such layers a second search moved it by a mean 22% (0.24 eV) in r²SCAN+rVV10, and by up to 2 eV, with a change of sign. It moved 78 plain overlayers' shifts by a mean 4%, and seven of those by 0.05 to 0.5 eV."}, {"for": ["bare cubic TaN(100), at 1.3 per nm²"], "about": "r²SCAN+rVV10, on the lowest structures that a search on learned potentials and DFT's relaxations found. A mean or a change counts from the starting surface. RPBE and rev-vdW-DF2 are single points on the r²SCAN+rVV10 structures and lattice, and of those only rev-vdW-DF2 has dispersion. The cell keeps the untreated lattice, so a modified layer can be strained. Energies have no zero-point, thermal or spin–orbit terms, and none is a barrier. These values haven't been checked against measurements. A rebuilt layer's shift of levels depends on the structure that its search ended in, which all the methods share. In 76 such layers a second search moved it by a mean 22% (0.24 eV) in r²SCAN+rVV10, and by up to 2 eV, with a change of sign. It moved 78 plain overlayers' shifts by a mean 4%, and seven of those by 0.05 to 0.5 eV."}], "members": [{"member": "bare HfN(100), at 1.2 per nm²", "r²SCAN+rVV10": 0.41, "RPBE": 0.46, "rev-vdW-DF2": 0.42}, {"member": "bare NbN(100), at 1.3 per nm²", "r²SCAN+rVV10": 1.52, "RPBE": 1.5, "rev-vdW-DF2": 1.4}, {"member": "bare TiN(100), at 1.4 per nm²", "r²SCAN+rVV10": 1.28, "RPBE": 1.26, "rev-vdW-DF2": 1.2}, {"member": "bare VN(100), at 1.5 per nm²", "note": "Its own record lists a doubt.", "r²SCAN+rVV10": 0.67, "RPBE": 0.63, "rev-vdW-DF2": 0.59}, {"member": "bare ZrN(100), at 1.2 per nm²", "r²SCAN+rVV10": 0.52, "RPBE": 0.54, "rev-vdW-DF2": 0.48}, {"member": "bare cubic TaN(100), at 1.3 per nm²", "note": "Its own record lists a doubt.", "RPBE": 0.76, "rev-vdW-DF2": 0.66}]}]}